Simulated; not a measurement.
{"series": "Selective deposition: each precursor on a layer of benzaldehyde on bare TiN(100)", "what_changes": "the precursor", "about": "These values are gathered from the members' own records, and the series may have further members that aren't given here. A pair of members is compared in the methods that have both. The methods disagree on it if two put it in opposite orders, each by more than any stated margin, and it's otherwise too close to tell if one is within that margin. Signs are counted likewise. A percentage is null where the mean size is within the margin. Agreement between methods doesn't show that they're right.", "quantities": [{"quantity": "the whole precursor's adsorption energy on the full layer, in eV", "methods_and_checks": ["Plane-wave PAW DFT on slabs in the DFT code. Learned potentials proposed the structures, r²SCAN+rVV10 converged them, and any other method is a single point on those. Energies have no zero-point terms. Each member has the fastest of its searched reactions, by transition-state theory at 250 °C and 10 Pa, so the sort can change along the series. A product can fall back until its by-product leaves, or until a further step uses it up, which is assumed to take a second. An H atom that splits off an arriving molecule on a metal is assumed not to return. The layer is one packing in a small periodic cell, on an ideal slab, and a missing molecule repeats in every cell. A real layer has a range of gaps, and boundaries and dirt, and can spread aside to make room. A co-reactant can also change it, as by hydrolysing a silane's remaining ligands. So these numbers don't say whether a real film grows. No barrier in a layer has been checked against a measurement. Forty cases on layers were searched again, from another seed and with twice the effort. In r²SCAN+rVV10, 76 bound states moved by 0.06 eV on average (5% of the binding), and three were lower by 0.2 to 0.9 eV. 126 reactions' tops moved by 0.15 eV (13% of their mean distance from the gas's level): 12 were lower by 0.2 to 1.3 eV, and 14 higher by 0.2 to 1.0. So the fastest rate at 250 °C moved over a hundredfold on 17 of 75 faces. Both searches share their potentials and their rules for sites, and can miss the same path. These are calculated steps on ideal slabs, and no forecast of whether or where a film grows, even where the methods agree. A rule that we built on such steps called 22 of 50 published cases of selective deposition rightly (44%), where always saying “no selectivity” gets 25."], "members": [{"member": "Mo(CO)₆ [hexacarbonylmolybdenum]", "r²SCAN+rVV10": -0.77, "rev-vdW-DF2": -0.59, "optB88-vdW": -0.86}, {"member": "MoCl₅ [molybdenum pentachloride]", "r²SCAN+rVV10": -4.51, "rev-vdW-DF2": -3.56, "optB88-vdW": -3.83}, {"member": "Ru(EtCp)₂ [bis(ethylcyclopentadienyl)ruthenium]", "r²SCAN+rVV10": -0.88, "rev-vdW-DF2": -0.77, "optB88-vdW": -1.06}, {"member": "RuO₄ [ruthenium tetroxide]", "r²SCAN+rVV10": -6.34, "rev-vdW-DF2": -5.41, "optB88-vdW": -5.79}]}, {"quantity": "the energy of the fastest reaction's top on the full layer, from the reactants, in eV", "methods_and_checks": ["Plane-wave PAW DFT on slabs in the DFT code. Learned potentials proposed the structures, r²SCAN+rVV10 converged them, and any other method is a single point on those. Energies have no zero-point terms. Each member has the fastest of its searched reactions, by transition-state theory at 250 °C and 10 Pa, so the sort can change along the series. A product can fall back until its by-product leaves, or until a further step uses it up, which is assumed to take a second. An H atom that splits off an arriving molecule on a metal is assumed not to return. The layer is one packing in a small periodic cell, on an ideal slab, and a missing molecule repeats in every cell. A real layer has a range of gaps, and boundaries and dirt, and can spread aside to make room. A co-reactant can also change it, as by hydrolysing a silane's remaining ligands. So these numbers don't say whether a real film grows. No barrier in a layer has been checked against a measurement. Forty cases on layers were searched again, from another seed and with twice the effort. In r²SCAN+rVV10, 76 bound states moved by 0.06 eV on average (5% of the binding), and three were lower by 0.2 to 0.9 eV. 126 reactions' tops moved by 0.15 eV (13% of their mean distance from the gas's level): 12 were lower by 0.2 to 1.3 eV, and 14 higher by 0.2 to 1.0. So the fastest rate at 250 °C moved over a hundredfold on 17 of 75 faces. Both searches share their potentials and their rules for sites, and can miss the same path. These are calculated steps on ideal slabs, and no forecast of whether or where a film grows, even where the methods agree. A rule that we built on such steps called 22 of 50 published cases of selective deposition rightly (44%), where always saying “no selectivity” gets 25."], "members": [{"member": "Mo(CO)₆ [hexacarbonylmolybdenum]", "note": "[C₇H₆O]* + Mo(CO)₆ → [C₇H₆O]Mo(CO)₅* + CO, where the inhibitor's group is in square brackets. It rises to its products. Somewhere on its path other bonds changed too, or an inhibitor was pushed up."}, {"member": "MoCl₅ [molybdenum pentachloride]", "note": "No attack on the inhibitor was searched, since none of the usual sorts suits it and this precursor. The products of scission of its Mo–Cl bond didn't keep their bonds as DFT relaxed them."}, {"member": "Ru(EtCp)₂ [bis(ethylcyclopentadienyl)ruthenium]", "note": "Ru(EtCp)₂ → C₁₄H₁₇Ru* + H*, by C–H scission, with the H going to the face's N. Its top is a constrained structure, and no saddle. ", "r²SCAN+rVV10": 1.07, "rev-vdW-DF2": 1.01, "optB88-vdW": 0.79}, {"member": "RuO₄ [ruthenium tetroxide]", "note": "RuO₄ → its products* (C–O formed and Ru–O parted). It's taken to have no barrier, which DFT didn't test."}]}, {"quantity": "the whole precursor's adsorption energy on the layer with one molecule missing, in eV", "methods_and_checks": ["Plane-wave PAW DFT on slabs in the DFT code. Learned potentials proposed the structures, r²SCAN+rVV10 converged them, and any other method is a single point on those. Energies have no zero-point terms. Each member has the fastest of its searched reactions, by transition-state theory at 250 °C and 10 Pa, so the sort can change along the series. A product can fall back until its by-product leaves, or until a further step uses it up, which is assumed to take a second. An H atom that splits off an arriving molecule on a metal is assumed not to return. The layer is one packing in a small periodic cell, on an ideal slab, and a missing molecule repeats in every cell. A real layer has a range of gaps, and boundaries and dirt, and can spread aside to make room. A co-reactant can also change it, as by hydrolysing a silane's remaining ligands. So these numbers don't say whether a real film grows. No barrier in a layer has been checked against a measurement. Forty cases on layers were searched again, from another seed and with twice the effort. In r²SCAN+rVV10, 76 bound states moved by 0.06 eV on average (5% of the binding), and three were lower by 0.2 to 0.9 eV. 126 reactions' tops moved by 0.15 eV (13% of their mean distance from the gas's level): 12 were lower by 0.2 to 1.3 eV, and 14 higher by 0.2 to 1.0. So the fastest rate at 250 °C moved over a hundredfold on 17 of 75 faces. Both searches share their potentials and their rules for sites, and can miss the same path. These are calculated steps on ideal slabs, and no forecast of whether or where a film grows, even where the methods agree. A rule that we built on such steps called 22 of 50 published cases of selective deposition rightly (44%), where always saying “no selectivity” gets 25."], "members": [{"member": "Mo(CO)₆ [hexacarbonylmolybdenum]", "r²SCAN+rVV10": -1.41, "rev-vdW-DF2": -0.93, "optB88-vdW": -1.26}, {"member": "MoCl₅ [molybdenum pentachloride]", "r²SCAN+rVV10": -5.69, "rev-vdW-DF2": -5.0, "optB88-vdW": -5.25}, {"member": "Ru(EtCp)₂ [bis(ethylcyclopentadienyl)ruthenium]", "r²SCAN+rVV10": -1.56, "rev-vdW-DF2": -1.36, "optB88-vdW": -1.71}, {"member": "RuO₄ [ruthenium tetroxide]", "note": "No sound bound state of the whole precursor was found, but a pose reacted as DFT relaxed it."}]}, {"quantity": "the energy of the fastest reaction's top on the layer with one molecule missing, from the reactants, in eV", "methods_and_checks": ["Plane-wave PAW DFT on slabs in the DFT code. Learned potentials proposed the structures, r²SCAN+rVV10 converged them, and any other method is a single point on those. Energies have no zero-point terms. Each member has the fastest of its searched reactions, by transition-state theory at 250 °C and 10 Pa, so the sort can change along the series. A product can fall back until its by-product leaves, or until a further step uses it up, which is assumed to take a second. An H atom that splits off an arriving molecule on a metal is assumed not to return. The layer is one packing in a small periodic cell, on an ideal slab, and a missing molecule repeats in every cell. A real layer has a range of gaps, and boundaries and dirt, and can spread aside to make room. A co-reactant can also change it, as by hydrolysing a silane's remaining ligands. So these numbers don't say whether a real film grows. No barrier in a layer has been checked against a measurement. Forty cases on layers were searched again, from another seed and with twice the effort. In r²SCAN+rVV10, 76 bound states moved by 0.06 eV on average (5% of the binding), and three were lower by 0.2 to 0.9 eV. 126 reactions' tops moved by 0.15 eV (13% of their mean distance from the gas's level): 12 were lower by 0.2 to 1.3 eV, and 14 higher by 0.2 to 1.0. So the fastest rate at 250 °C moved over a hundredfold on 17 of 75 faces. Both searches share their potentials and their rules for sites, and can miss the same path. These are calculated steps on ideal slabs, and no forecast of whether or where a film grows, even where the methods agree. A rule that we built on such steps called 22 of 50 published cases of selective deposition rightly (44%), where always saying “no selectivity” gets 25."], "members": [{"member": "Mo(CO)₆ [hexacarbonylmolybdenum]", "note": "[C₇H₆O]* + Mo(CO)₆ → [C₇H₆O]Mo(CO)₅* + CO, where the inhibitor's group is in square brackets. It's taken to have no barrier, which DFT didn't test."}, {"member": "MoCl₅ [molybdenum pentachloride]", "note": "MoCl₅ → MoCl₄* + Cl*. Somewhere on its path inhibitors have moved across the face, with no barrier calculated for that. Somewhere on its path other bonds changed too, or an inhibitor was pushed up.", "r²SCAN+rVV10": -4.93, "rev-vdW-DF2": -4.26, "optB88-vdW": -4.59}, {"member": "Ru(EtCp)₂ [bis(ethylcyclopentadienyl)ruthenium]", "note": "Ru(EtCp)₂ → C₁₄H₁₇Ru* + H*, by C–H scission, with the H going to the face's N. It rises to its products. "}, {"member": "RuO₄ [ruthenium tetroxide]", "note": "RuO₄ → RuO₃* + O*. Its top is a constrained structure, and no saddle. Somewhere on its path other bonds changed too, or an inhibitor was pushed up.", "r²SCAN+rVV10": -7.09, "rev-vdW-DF2": -5.65, "optB88-vdW": -6.14}]}]}